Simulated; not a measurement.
{"material": "Amm2 BaTiO₃(100) on I4/mmm SrO₂(001)", "family": "junctions of semiconductors and insulators", "design": {"substrate": "SrO2", "film": "BaTiO3 Amm2", "fit": 1}, "method": "One abrupt interface between two stoichiometric slabs in vacuum, at 0 K, with the film strained to the substrate. The bulk runs that line the slabs up are on that build too, but HSE06's edges are from an earlier one, and keep the places that they have there against the middle of r²SCAN+rVV10's gap. Indices are on the axes of each space group's standard setting. Each crystal was relaxed beforehand in r²SCAN+rVV10 in VASP. The learned potential PET-MAD ranked its faces and endings, and with D3 chose the arrangement, and but for magnetic metals and some other magnets set the film's thinning and inner displacements and each slab's far face, which DFT at first holds as they are. On earlier builds of our DFT code (PAW, 480 eV, dipole correction), r²SCAN+rVV10 first relaxed up to 6 Å on each side of the interface, and the same atoms of each slab alone, for up to three pairs of endings. The reported pair is the one that then had the highest work of separation less the cost of its two cuts, which is the potential's less what the bare slabs gain in DFT. Our DFT code's own optimiser moved every atom of the film, in the joined cell and alone, and the substrate's outer layers in the joined cell. The bare substrate stayed as it was. Band edges are those of the unstrained bulk crystals in HSE06, plus any spin–orbit shift, lined up by the atoms' potentials in each slab's middle, and followed to the interface along any field there. The spin–orbit shifts of SrO₂ and BaTiO₃ are from r²SCAN in VASP.", "check_against_measurements": {"summary": "The valence offsets were compared with published measurements on 103 pairs, whatever face was measured, and the conduction offsets on 40, many of them derived from measured gaps. They were 0.91 and 0.93 eV off (root mean square). Half of the valence offsets were within 0.38 eV, but 19 missed by over 1 eV, and the worst by 3.9 eV. Sorted afterwards, those with a face that is said to be made neutral by a partly filled plane, or with a warning of a field, did no better than predicting no change, and those with a gap of over 6 eV were about 1.2 eV off. The work and the dipole are unchecked. About a fifth of the library was added after this comparison: most of its magnets, ordered alloys and semimetals, every crystal of over 24 atoms, and those with Pr, Nd or a noble gas.", "properties": {"valence offset": {"bar": "missed, with a mean error in a change of 0.92 eV, against a bar of 0.35 and 1.76 for predicting no change", "least_change_taken_as_resolved": "0.95 eV"}, "conduction offset": {"bar": "missed, with a mean error in a change of 0.70 eV, against a bar of 0.35 and 1.42 for predicting no change", "least_change_taken_as_resolved": "0.95 eV"}}}, "known_limit": "Our DFT code often warns that a k-mesh, which is shifted off Γ, lacks the crystal's symmetry. For 107 bulk crystals with that warning, the HSE06 gaps were within 0.1 eV of VASP's. Its effect on the slabs is untested.", "warnings": ["Nothing tests how far the two crystals would react in time, or whether this interface could be grown. Other faces, endings or oxygen contents can give very different values."], "caution": "Some of these results are doubtful; see the notes after them.", "substrate": {"formula": "SrO2", "space_group": "I4/mmm", "lattice_lengths_A": [3.532, 3.532, 6.64], "face": "(001)", "cells_in_the_ending": 1, "outer_planes_before_relaxing": "O, Sr at 0.7 Å, O at 1.5 Å", "on_the_relaxed_bare_face": "each element's outermost atom lies at a depth of 0.0 Å for O and 0.8 Å for Sr", "hse06_gap_eV": 4.7, "r2scan_rvv10_gap_without_spin_orbit_coupling_eV": 3.45, "spin_orbit_coupling_included": true, "bare_ionisation_energy_eV": 5.94, "bare_electron_affinity_eV": 1.24}, "film": {"formula": "BaTiO3", "space_group": "Amm2", "lattice_lengths_A": [3.972, 5.668, 5.683], "face": "(100)", "cells_in_the_ending": 1, "outer_planes_before_relaxing": "TiO₂, BaO at 2.0 Å", "on_the_relaxed_bare_face": "each element's outermost atom lies at a depth of 0.0 Å for O, 0.1 Å for Ti and 1.9 Å for Ba", "note": "The lattice lengths are the unstrained crystal's, and the bare levels the strained film's.", "hse06_gap_eV": 3.52, "r2scan_rvv10_gap_without_spin_orbit_coupling_eV": 2.44, "spin_orbit_coupling_included": true, "bare_ionisation_energy_eV": 7.5, "bare_electron_affinity_eV": 3.98}, "fit": "4 cells of BaTiO₃(100) on 5 of SrO₂(001), with [01-1] along [120], in 62.4 Å² and 190 atoms; the film is strained by −1.5% and −1.8% in the plane, and started at +2.8% along its normal", "values": {"valence_offset_eV": -1.17, "conduction_offset_eV": -2.36, "work_of_separation_J_per_m2": 0.64, "shortest_distance_across_A": 1.93, "interface_dipole_eV": 0.38, "alignment": "staggered (type II), with the lower conduction edge in BaTiO₃ and the higher valence edge in SrO₂"}, "standard_errors": {}, "definitions": {"valence_offset_eV": "The film's valence edge less the substrate's.", "conduction_offset_eV": "The film's conduction edge less the substrate's.", "work_of_separation_J_per_m2": "The energy to part the interface into two relaxed slabs, with the film still strained.", "shortest_distance_across_A": "The shortest distance between an atom of the substrate and one of the film.", "interface_dipole_eV": "How far joining raises the film's levels against the substrate's, from where a common vacuum level puts them."}, "search": ["the learned potential PET-MAD, with D3's dispersion, relaxed 32 placings of 2 pairs of endings, and has a work of separation of 0.75 J/m² for this one", "SrO₂ ends, before relaxing and in one cell of its face, in O, Sr at 0.7 Å, O at 1.5 Å", "BaTiO₃ ends, before relaxing and in one cell of its face, in TiO₂, BaO at 2.0 Å"], "other_endings": ["ranked 0.41 J/m² behind, while the films were nearly rigid, was the pair with BaTiO₃ ending in BaO, TiO₂ at 2.0 Å", "only the first pair of endings had its film freed, so the others' values aren't given"], "bonding": "shortest distance across 1.93 Å (Ti–O, the film's atom first); contacts within 1.17 times their covalent radii and 0.7 Å of both atoms' shortest: Ti–O 1.6 per nm² at 1.93 Å, O–Sr 6.4 per nm² at 2.67–2.92 Å", "structure": {"cell_A": [[3.532, 7.063, 0.0], [-7.063, 3.532, 0.0], [0.0, 0.0, 51.84]], "symbols": "O Sr O O Sr O O Sr O O Sr O O Sr O O Sr O O Sr O O Sr O O Sr O O Sr O O Sr O O Sr O O Sr O O Sr O O Sr O O Sr O O Sr O O Sr O O Sr O O Sr O O Sr O O Sr O O Sr O O Sr O O Sr O O Sr O O Sr O O Sr O O Sr O O Sr O Ba O Ti O O Ba O Ti O O Ba O Ti O O Ba O Ti O O Ba O Ti O O Ba O Ti O O Ba O Ti O O Ba O Ti O O Ba O Ti O O Ba O Ti O O Ba O Ti O O Ba O Ti O O Ba O Ti O O Ba O Ti O O Ba O Ti O O Ba O Ti O O Ba O Ti O O Ba O Ti O O Ba O Ti O O Ba O Ti O O", "substrate_atoms": 90, "positions_from_the_learned_potential_A": [[-0.0, 7.06, 6.54], [-1.77, 5.29, 7.34], [-0.0, 7.06, 8.05], [-1.78, 5.3, 9.89], [-3.54, 3.53, 10.64], [-1.77, 5.3, 11.38], [-3.53, 3.53, 13.2], [-1.77, 5.3, 13.95], [-3.53, 3.53, 14.7], [-1.77, 5.3, 16.52], [-3.53, 3.53, 17.27], [-1.77, 5.3, 18.02], [-3.53, 3.53, 19.85], [-1.79, 5.31, 20.62], [-3.55, 3.47, 21.32], [-1.62, 5.21, 23.07], [-3.56, 3.52, 23.78], [-1.91, 5.26, 24.51], [-3.54, 3.52, 6.54], [-1.77, 8.82, 7.34], [-3.53, 3.53, 8.05], [-1.78, 8.83, 9.89], [-3.54, 7.06, 10.64], [-1.77, 8.83, 11.38], [-3.53, 7.06, 13.2], [-1.77, 8.83, 13.95], [-3.53, 7.06, 14.7], [-1.77, 8.83, 16.52], [-3.53, 7.06, 17.27], [-1.77, 8.83, 18.02], [-3.53, 7.06, 19.85], [-1.8, 8.81, 20.68], [-3.56, 7.07, 21.34], [-1.99, 8.7, 23.35], [-3.67, 7.04, 24.44], [-1.63, 8.76, 24.81], [-3.54, 7.06, 6.54], [-5.3, 5.29, 7.34], [-3.53, 7.06, 8.05], [-5.31, 5.3, 9.89], [3.53, 7.06, 10.64], [-5.3, 5.3, 11.38], [0.0, 0.0, 13.2], [-5.3, 5.3, 13.95], [0.0, 0.0, 14.7], [-5.3, 5.3, 16.52], [0.0, 0.0, 17.27], [-5.3, 5.3, 18.02], [0.0, 0.0, 19.85], [-5.31, 5.28, 20.64], [-3.52, 10.58, 21.34], [-5.07, 5.51, 23.14], [-3.47, 10.45, 25.08], [-5.36, 5.18, 24.56], [3.53, 7.06, 6.54], [1.76, 5.29, 7.34], [-3.53, 10.59, 8.05], [1.76, 5.3, 9.89], [-0.0, 3.53, 10.64], [1.77, 5.3, 11.38], [-0.0, 3.53, 13.2], [1.77, 5.3, 13.95], [-0.0, 3.53, 14.7], [1.77, 5.3, 16.52], [-0.0, 3.53, 17.27], [1.77, 5.3, 18.02], [-0.0, 3.53, 19.85], [1.8, 5.31, 20.61], [0.04, 3.57, 21.32], [1.95, 5.53, 23.74], [-0.05, 3.45, 23.86], [1.2, 5.28, 25.01], [-0.0, 3.52, 6.54], [-1.77, 1.76, 7.34], [-0.0, 3.53, 8.05], [-1.78, 1.77, 9.89], [-0.0, 7.06, 10.64], [-1.77, 1.77, 11.38], [-0.0, 7.06, 13.2], [-1.77, 1.77, 13.95], [-0.0, 7.06, 14.7], [-1.77, 1.77, 16.52], [-0.0, 7.06, 17.27], [-1.77, 1.77, 18.02], [-0.0, 7.06, 19.85], [-1.74, 1.74, 20.64], [0.02, 7.05, 21.33], [-1.84, 1.86, 23.13], [-0.07, 7.08, 23.91], [-1.72, 1.71, 24.61], [-3.25, 10.36, 45.28], [-0.6, 2.41, 45.3], [-0.6, 2.41, 43.42], [2.05, 7.71, 43.37], [-5.9, 5.06, 43.37], [-3.25, 10.37, 41.31], [-0.6, 2.41, 41.29], [-0.6, 2.47, 39.4], [2.02, 7.66, 39.25], [-5.9, 5.02, 39.26], [-3.25, 10.37, 37.29], [-0.61, 2.4, 37.16], [-0.6, 2.47, 35.32], [2.02, 7.66, 35.17], [-5.9, 5.02, 35.17], [-3.25, 10.37, 33.2], [-0.61, 2.4, 33.08], [-0.63, 2.47, 31.21], [2.05, 7.64, 31.1], [-5.88, 5.02, 31.11], [-3.29, 10.35, 29.11], [-0.62, 2.36, 29.07], [-0.71, 2.46, 27.24], [2.07, 7.55, 26.99], [-5.92, 4.89, 27.08], [-5.02, 6.83, 45.28], [1.16, 5.94, 45.3], [1.16, 5.94, 43.42], [0.28, 4.18, 43.37], [-4.13, 8.59, 43.37], [-5.02, 6.84, 41.31], [1.16, 5.94, 41.29], [1.17, 6.0, 39.4], [0.26, 4.13, 39.25], [-4.14, 8.55, 39.26], [-5.02, 6.84, 37.29], [1.16, 5.93, 37.16], [1.17, 6.0, 35.32], [0.26, 4.13, 35.17], [-4.14, 8.55, 35.17], [-5.02, 6.84, 33.2], [1.16, 5.93, 33.08], [1.14, 5.98, 31.22], [0.29, 4.13, 31.1], [-4.12, 8.54, 31.1], [-5.02, 6.86, 29.04], [1.17, 5.86, 28.94], [1.09, 5.96, 27.05], [0.25, 4.0, 27.02], [-3.93, 8.5, 26.86], [0.28, 8.6, 45.28], [-4.13, 4.18, 45.3], [-4.13, 4.17, 43.42], [-1.48, 9.48, 43.37], [-2.37, 3.29, 43.37], [0.28, 8.61, 41.31], [-4.14, 4.17, 41.29], [-4.13, 4.24, 39.4], [-1.51, 9.43, 39.25], [-2.37, 3.25, 39.26], [0.28, 8.6, 37.29], [-4.14, 4.16, 37.16], [-4.13, 4.24, 35.32], [-1.51, 9.43, 35.17], [-2.37, 3.25, 35.17], [0.28, 8.6, 33.2], [-4.14, 4.16, 33.08], [-4.16, 4.26, 31.21], [-1.48, 9.42, 31.1], [-2.34, 3.25, 31.11], [0.3, 8.58, 29.12], [-4.12, 4.22, 29.11], [-4.16, 4.28, 27.28], [-1.41, 9.45, 27.21], [-2.38, 3.22, 27.12], [-1.48, 5.06, 45.28], [-2.37, 7.71, 45.3], [-2.37, 7.71, 43.42], [-3.25, 5.95, 43.37], [-0.6, 6.83, 43.37], [-1.48, 5.07, 41.31], [-2.37, 7.7, 41.29], [-2.36, 7.77, 39.4], [-3.28, 5.9, 39.25], [-0.6, 6.78, 39.26], [-1.48, 5.07, 37.29], [-2.37, 7.69, 37.16], [-2.36, 7.77, 35.32], [-3.28, 5.9, 35.17], [-0.6, 6.78, 35.17], [-1.48, 5.07, 33.2], [-2.37, 7.69, 33.08], [-2.39, 7.76, 31.21], [-3.24, 5.9, 31.12], [-0.57, 6.77, 31.09], [-1.47, 5.08, 29.07], [-2.34, 7.66, 29.05], [-2.26, 7.83, 27.22], [-3.27, 5.87, 27.0], [-0.55, 6.76, 26.93]], "relaxed_positions_A": [[-0.0, 7.06, 6.54], [-1.77, 5.29, 7.34], [-0.0, 7.06, 8.05], [-1.78, 5.3, 9.89], [-3.54, 3.53, 10.64], [-1.77, 5.3, 11.38], [-3.53, 3.53, 13.2], [-1.77, 5.3, 13.95], [-3.53, 3.53, 14.7], [-1.77, 5.3, 16.52], [-3.53, 3.53, 17.27], [-1.77, 5.3, 18.02], [-3.53, 3.53, 19.85], [-1.78, 5.29, 20.59], [-3.52, 3.46, 21.33], [-1.64, 5.35, 23.07], [-3.57, 3.5, 23.8], [-1.89, 5.17, 24.54], [-3.54, 3.52, 6.54], [-1.77, 8.82, 7.34], [-3.53, 3.53, 8.05], [-1.78, 8.83, 9.89], [-3.54, 7.06, 10.64], [-1.77, 8.83, 11.38], [-3.53, 7.06, 13.2], [-1.77, 8.83, 13.95], [-3.53, 7.06, 14.7], [-1.77, 8.83, 16.52], [-3.53, 7.06, 17.27], [-1.77, 8.83, 18.02], [-3.53, 7.06, 19.85], [-1.8, 8.84, 20.61], [-3.58, 7.1, 21.34], [-1.96, 8.82, 23.25], [-3.47, 6.93, 23.9], [-1.71, 8.73, 24.73], [-3.54, 7.06, 6.54], [-5.3, 5.29, 7.34], [-3.53, 7.06, 8.05], [-5.31, 5.3, 9.89], [3.53, 7.06, 10.64], [-5.3, 5.3, 11.38], [0.0, 0.0, 13.2], [-5.3, 5.3, 13.95], [0.0, 0.0, 14.7], [-5.3, 5.3, 16.52], [0.0, 0.0, 17.27], [-5.3, 5.3, 18.02], [0.0, 0.0, 19.85], [-5.32, 5.27, 20.65], [-3.56, 10.56, 21.34], [-5.14, 5.34, 23.15], [-3.49, 10.47, 25.05], [-5.32, 5.23, 24.63], [3.53, 7.06, 6.54], [1.76, 5.29, 7.34], [-3.53, 10.59, 8.05], [1.76, 5.3, 9.89], [-0.0, 3.53, 10.64], [1.77, 5.3, 11.38], [0.0, 3.53, 13.2], [1.77, 5.3, 13.95], [0.0, 3.53, 14.7], [1.77, 5.3, 16.52], [0.0, 3.53, 17.27], [1.77, 5.3, 18.02], [0.0, 3.53, 19.85], [1.79, 5.31, 20.49], [0.08, 3.59, 21.34], [1.92, 5.38, 23.92], [0.01, 3.53, 23.88], [1.01, 5.55, 25.05], [-0.0, 3.52, 6.54], [-1.77, 1.76, 7.34], [-0.0, 3.53, 8.05], [-1.78, 1.77, 9.89], [-0.0, 7.06, 10.64], [-1.77, 1.77, 11.38], [-0.0, 7.06, 13.2], [-1.77, 1.77, 13.95], [-0.0, 7.06, 14.7], [-1.77, 1.77, 16.52], [-0.0, 7.06, 17.27], [-1.77, 1.77, 18.02], [-0.0, 7.06, 19.85], [-1.72, 1.75, 20.62], [0.04, 7.06, 21.33], [-1.74, 1.95, 23.2], [-0.02, 7.22, 23.73], [-1.69, 1.71, 24.68], [-3.5, 10.38, 45.06], [-0.83, 2.43, 45.09], [-0.83, 2.44, 43.18], [1.82, 7.73, 43.16], [-6.12, 5.08, 43.16], [-3.49, 10.39, 41.09], [-0.83, 2.42, 41.1], [-0.85, 2.48, 39.12], [1.82, 7.71, 39.12], [-6.11, 5.06, 39.1], [-3.48, 10.39, 37.08], [-0.82, 2.42, 37.08], [-0.85, 2.49, 35.1], [1.82, 7.7, 35.09], [-6.11, 5.05, 35.07], [-3.48, 10.39, 33.05], [-0.83, 2.42, 33.05], [-0.86, 2.5, 31.09], [1.82, 7.68, 31.06], [-6.11, 5.06, 31.04], [-3.49, 10.39, 29.01], [-0.87, 2.4, 29.02], [-0.95, 2.5, 27.13], [1.87, 7.58, 27.01], [-6.14, 4.96, 27.04], [-5.26, 6.87, 45.06], [0.94, 5.96, 45.1], [0.94, 5.97, 43.12], [0.05, 4.19, 43.16], [-4.35, 8.61, 43.16], [-5.25, 6.86, 41.09], [0.94, 5.96, 41.18], [0.93, 6.0, 39.03], [0.05, 4.17, 39.12], [-4.35, 8.59, 39.11], [-5.25, 6.86, 37.08], [0.94, 5.95, 37.16], [0.92, 6.01, 34.98], [0.05, 4.16, 35.09], [-4.35, 8.59, 35.08], [-5.25, 6.86, 33.06], [0.94, 5.94, 33.12], [0.92, 6.01, 30.94], [0.05, 4.16, 31.05], [-4.34, 8.58, 31.06], [-5.26, 6.88, 28.95], [0.96, 5.91, 29.05], [0.9, 5.99, 26.93], [0.02, 4.04, 27.02], [-4.21, 8.55, 26.92], [0.07, 8.59, 45.06], [-4.36, 4.19, 45.09], [-4.36, 4.2, 43.21], [-1.71, 9.49, 43.16], [-2.6, 3.31, 43.16], [0.06, 8.62, 41.09], [-4.36, 4.19, 41.08], [-4.38, 4.25, 39.14], [-1.71, 9.47, 39.09], [-2.58, 3.29, 39.1], [0.05, 8.63, 37.08], [-4.36, 4.18, 37.06], [-4.38, 4.26, 35.11], [-1.71, 9.46, 35.06], [-2.57, 3.29, 35.07], [0.05, 8.63, 33.04], [-4.36, 4.18, 33.04], [-4.38, 4.28, 31.1], [-1.71, 9.46, 31.04], [-2.57, 3.29, 31.05], [0.05, 8.62, 28.99], [-4.35, 4.23, 29.05], [-4.38, 4.34, 27.19], [-1.7, 9.48, 27.12], [-2.63, 3.26, 27.02], [-1.68, 5.08, 45.06], [-2.59, 7.73, 45.09], [-2.6, 7.73, 43.2], [-3.48, 5.96, 43.16], [-0.84, 6.85, 43.16], [-1.71, 5.09, 41.09], [-2.59, 7.72, 41.08], [-2.6, 7.78, 39.15], [-3.48, 5.93, 39.09], [-0.82, 6.83, 39.11], [-1.72, 5.1, 37.08], [-2.59, 7.72, 37.06], [-2.61, 7.78, 35.13], [-3.48, 5.93, 35.06], [-0.81, 6.82, 35.08], [-1.72, 5.1, 33.05], [-2.59, 7.72, 33.03], [-2.61, 7.79, 31.11], [-3.47, 5.93, 31.06], [-0.8, 6.81, 31.04], [-1.71, 5.1, 28.97], [-2.58, 7.7, 29.02], [-2.54, 7.83, 27.16], [-3.47, 5.92, 27.02], [-0.75, 6.79, 27.0]], "largest_force_eV_per_A": 0.015}, "notes_on_the_results": {"warnings": ["The slab of BaTiO₃ carries a field, by which its levels are put 0.13 eV higher at the interface than in its middle. The values are less sure for that.", "The film is thin, and has vacuum above it, so one under an electrode could keep more polarisation. Where the cell is wide enough, it may have lost its field by splitting into columns that are polarised in opposite directions, in a pattern that depends on the cell and can differ between the joined cell and the film alone. The comparison with measurements had nearly rigid films, and doesn't test a freed one.", "The pairs of endings were ranked with nearly rigid films, and another could come first if its film were freed too. The standard errors don't allow for that, or for a tie."]}, "run_times": ["structure search with the learned potential PET-MAD and D3 (190 atoms): 564 s on 16 vCPUs (AMD EPYC).", "r²SCAN+rVV10 potentials and edges of a bulk crystal in our DFT code, 2 runs (3 to 5 atoms): 7 to 17 s each on 16 vCPUs (Intel Xeon).", "HSE06 band edges of a bulk crystal in our DFT code, 2 runs (3 to 5 atoms): 8 to 19 s each on 16 vCPUs (Intel Xeon).", "r²SCAN+rVV10 relaxation of a slab in our DFT code, 2 runs (100 to 190 atoms): 496 to 1,733 s each on 16 vCPUs (AMD EPYC).", "r²SCAN+rVV10 single point of a slab in our DFT code, 2 runs (100 to 190 atoms): 527 to 2,761 s each on 16 vCPUs (AMD EPYC).", "r²SCAN+rVV10 relaxation of a slab in our DFT code, 3 runs (90 to 190 atoms): 59 to 505 s each on 16 vCPUs (AMD EPYC, Intel Xeon).", "r²SCAN+rVV10 single point of a slab in our DFT code, 3 runs (90 to 190 atoms): 66 to 377 s each on 16 vCPUs (AMD EPYC, Intel Xeon).", "r²SCAN+rVV10 single point of a slab in our DFT code, 2 runs (190 atoms): 276 to 701 s each on 32 vCPUs (Intel Xeon).", "r²SCAN+rVV10 single point of a slab in our DFT code, 3 runs (90 to 100 atoms): 141 to 233 s each on 16 vCPUs (Intel Xeon).", "potentials and band edges of a bulk crystal in our DFT code, in r²SCAN+rVV10, 2 runs (3 to 5 atoms): 5 to 12 s each on 16 vCPUs (AMD EPYC, Intel Xeon).", "r²SCAN+rVV10 relaxation of a slab in our DFT code, by its own optimiser, 2 runs (100 to 190 atoms): 113 to 276 s each on 32 vCPUs (AMD EPYC, Intel Xeon).", "HSE06 band edges of SrO₂, at listed points and over the zone, in our DFT code (3 atoms): 11 s on 16 vCPUs (Intel Xeon).", "HSE06 band edges of BaTiO₃, at listed points and over the zone, in our DFT code (5 atoms): 12 s on 16 vCPUs (Intel Xeon)."]}